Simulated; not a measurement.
{"step": "Al(CH3)(Cp)* → Al(Cp)* + CH3*", "abbreviations": {"Cp": "cyclopentadienyl, C5H5"}, "face": "Ni₂Al₃(10-11)", "method": "r²SCAN+rVV10 single points in two plane-wave PAW programs, our DFT code and VASP 6.6.1 (at 600 eV, mostly on its GW or hard potentials, with real-space projectors and from a rough start in RPBE), on a saddle and the minima on its two sides, as rev-vdW-DF2 made them from a learned potential's path. They share the slab of 90 atoms, the k-mesh and the smearing. Both values are without spin, so that they can be compared. rev-vdW-DF2 found no moment at the saddle, though r²SCAN may have a lower, magnetic state. The minima needn't be the lowest states of the reactants and products, and a star marks what is adsorbed. This tests the programs, and says nothing of the functional's own error.", "bonded": {"before": "Al to 4 Al; C to 1 Al", "top": "Al to 4 Al; C to 1 Al", "after": "Al to 4 Al; C to 1 Al"}, "top_above_the_minimum_before_it_eV": {"our DFT code": 0.217, "VASP": 0.213, "difference": "0.004 eV, 1.9% of their mean size"}, "top_above_the_minimum_after_it_eV": {"our DFT code": 0.056, "VASP": 0.05, "difference": "0.006 eV, of values near zero"}, "run_times": ["r²SCAN+rVV10 single point on a slab in our DFT code, with a search for lower electronic states, 3 runs (105 atoms): 132 to 190 s each on 16 vCPUs (AMD EPYC, Intel Xeon)."]}